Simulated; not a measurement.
{"series": "Thermal ALD from Co(CH2CHCH2)(CO)3 and Si2Cl6 and then H2", "what_changes": "the film or its face", "about": "These values are gathered from the members' own records, and the series may have further members that aren't given here. A pair of members is compared in the methods that have both. The methods disagree on it if two put it in opposite orders, each by more than any stated margin, and it's otherwise too close to tell if one is within that margin. Signs are counted likewise. A percentage is null where the mean size is within the margin. Agreement between methods doesn't show that they're right.", "quantities": [{"quantity": "the lowest temperature at which the precursor by itself goes on depositing its metal, or a carbide, nitride, oxide or phosphide of it, in K", "methods_and_checks": ["Our own mean-field simulations of thermal ALD on one face of the film, every 25 °C from 50 to 650 °C, with rate constants from plane-wave DFT: rev-vdW-DF2's structures and vibrations, and each functional's single points. Doses are 10 Pa of the precursor for 2 s and 100 Pa of each co-reactant for 10 s. optB88-vdW is close kin to rev-vdW-DF2, and RPBE has no dispersion, which can give a molecule a false barrier to landing. The model has only the film's own surface and buries free carbon only where a quantity says so, so it can miss the decomposition that ends a real window. It assumes that by-products never return, so that an uphill cycle can run, that a dose of Si or B limits itself, and that just one layer of a compound film can react in a cycle, and mixes freely. It also assumes that H and a co-reactant's own species don't crowd the precursor's, though in DFT's layers they do. Many windows rest on that, so a note gives rev-vdW-DF2's value with shared crowding where it differs. Each cycle has its own list of steps, whose choice can change a carbon-bearing precursor's growth hundreds of times, and decide whether there is any. A full layer can jam, since a step's products need their whole size in it, which can give a false lack of growth. Growth can be very sensitive to those sizes: making one residue 7% smaller cut one cycle's a hundredfold, and giving fragments that differ only in H their own sizes, in place of one, moved some onsets by over 200 K, in several functionals alike. Growth counts as the film's where it's near its composition, the precursor doesn't go on depositing with its residues, and no one foreign solid stays favoured, with over one atom a nm² of its foreign elements on the face, through all the doses (in unlimited growth, the precursor's) of the last cycle, or of most of the last ones where they swing. One usually is after some dose, so a real film may be impure. Growth doesn't count as self-limited where a longer dose of the precursor, or of a co-reactant with Al or Zn, was found to raise the deposit steeply, to several layers. All four functionals put every checked deposition from a halide, a carbonyl or RuO4 too far uphill, by about half of its enthalpy's mean size, so a lack of growth, or etching, may be false even where they agree. This model missed our pass mark against published processes (70% of each outcome right, and temperatures within 50 K, better than guessing their median and 75% in order). So did an earlier version, whose cases guided its changes. It ran at its own doses, on flat faces, and is fitted to no case, but wasn't built blind to any. Growth counted, self-limited or not, at any temperature that the paper tried, unless one foreign solid stayed favoured. The figures are rev-vdW-DF2's. Its new cases are too few for a pass. Of 6 processes that grew the metal, it grew it in 3, but all of those are just old cases with one more dose. In 6 that grew an oxide or a nitride, it grew no metal, but nothing else either. For 7 precursors, its temperatures of decomposition were a mean 219 K from the published ones (42% of the absolute temperature; +162 K with its sign), or 120 K (23%; +40 K) if their carbon can become graphite, against 85 K for guessing their median. Many of the published ones are only upper bounds, and one is disputed. On the old cases, which are no test of the changes, it grew the metal in 19 of the 24 that did (RPBE in 4, and rev-vdW-DF2 in 2 if every adsorbate crowds every other), and wrongly in 3 of the 11 that didn't. It was off by 78 K (16%; +58 K) in 18 lowest reported temperatures of growth, against 47 K for guessing, and by 267 K (50%; +255 K) in 8 of decomposition, or 126 K (24%; +37 K) with graphite, against 86 K. Temperatures outside 50 to 650 °C count as those ends, and without graphite 9 of the 15 precursors didn't decompose below 650 °C. Most of the processes that grew the metal burn the ligands of Ru, Rh or Ir, and none confirms the model's growth from a chloride, or of a silicide or an aluminide. The model also missed our pass mark on published processes for Co, Cu, Ni, Pt, W and four nitrides, with no silicide or aluminide among them. They were listed beforehand, but the model was then changed after runs on closely related cycles, and a few weren't calculated. In rev-vdW-DF2 it grew the metal in 13 of 15 that did (7 if every adsorbate crowds every other, and 4 in RPBE), though two of those were only a Cu precursor's own decomposition. The count stayed at 13 until more of nitrogen's steps were added, which made it 14, but that came after these results had been seen, so the gain is no test. It grew the metal in just 2 of 12 more that had been set aside as poorer tests. It grew a conducting nitride in 2 of 10 that did, and only from 450 °C. Of 28 that gave an oxide, another nitride or nothing, it wrongly grew the conductor in 11 (4 with that crowding), and nothing in 14. With O₂ or O₃ as the only co-reactant, all 12 processes of Co, Cu, Ni and W really gave oxides, but it gave the metal in 7. It was off by a mean 122 K (23% of the absolute temperature; +89 K with its sign) in 11 lowest reported temperatures of growth, most of all on the nitrides, against 79 K for guessing their median. In 11 temperatures of decomposition, many only bounds and none on Cu or Ni, it was off by 264 K (51%; +264 K), or 135 K (26%; +84 K) with graphite, against 66 K. Those figures count as 650 °C the 2 that didn't grow below that, and the 7 that didn't decompose (1 with graphite)."], "members": [{"member": "CoSi(100)", "note": "With shared crowding, 448 K. Any metal from the precursor by itself grows at this compound face's rates, though it would soon cover the face, so such growth may be false. The precursor's carbon has no sink in the model's main runs, so any that stays shuts the face, and limits the growth by assumption. A lack of deposition by the precursor alone, or a window's upper end, is therefore no sign that it's stable. In the other limit, if its carbon can also become graphite with no barrier, which may be too easy, the precursor alone first goes on depositing at 200 °C in rev-vdW-DF2. Only bare C atoms and chains become graphite, so any other fragments can jam the face, and delay that by over 100 K.", "rev-vdW-DF2": 548.0, "r²SCAN+rVV10": 673.0, "optB88-vdW": 473.0, "RPBE": 548.0}, {"member": "CoSi₂(110)", "note": "No temperature can be given in rev-vdW-DF2, r²SCAN+rVV10, optB88-vdW and RPBE. With shared crowding, 773 K. The precursor's carbon has no sink in the model's main runs, so any that stays shuts the face, and limits the growth by assumption. A lack of deposition by the precursor alone, or a window's upper end, is therefore no sign that it's stable. In the other limit, if its carbon can also become graphite with no barrier, which may be too easy, the precursor alone first goes on depositing at 475 °C in rev-vdW-DF2. Only bare C atoms and chains become graphite, so any other fragments can jam the face, and delay that by over 100 K."}, {"member": "CoSi₂(111)", "note": "No temperature can be given in RPBE. With shared crowding, 548 K. Any metal from the precursor by itself grows at this compound face's rates, though it would soon cover the face, so such growth may be false. The precursor's carbon has no sink in the model's main runs, so any that stays shuts the face, and limits the growth by assumption. A lack of deposition by the precursor alone, or a window's upper end, is therefore no sign that it's stable. In the other limit, if its carbon can also become graphite with no barrier, which may be too easy, the precursor alone first goes on depositing at 250 °C in rev-vdW-DF2. Only bare C atoms and chains become graphite, so any other fragments can jam the face, and delay that by over 100 K.", "rev-vdW-DF2": 523.0, "optB88-vdW": 573.0}]}, {"quantity": "the lowest temperature at which one dose of the precursor by itself leaves a C atom a nm² in broken ligands, in K", "methods_and_checks": ["Our own mean-field simulations of thermal ALD on one face of the film, every 25 °C from 50 to 650 °C, with rate constants from plane-wave DFT: rev-vdW-DF2's structures and vibrations, and each functional's single points. Doses are 10 Pa of the precursor for 2 s and 100 Pa of each co-reactant for 10 s. optB88-vdW is close kin to rev-vdW-DF2, and RPBE has no dispersion, which can give a molecule a false barrier to landing. The model has only the film's own surface and buries free carbon only where a quantity says so, so it can miss the decomposition that ends a real window. It assumes that by-products never return, so that an uphill cycle can run, that a dose of Si or B limits itself, and that just one layer of a compound film can react in a cycle, and mixes freely. It also assumes that H and a co-reactant's own species don't crowd the precursor's, though in DFT's layers they do. Many windows rest on that, so a note gives rev-vdW-DF2's value with shared crowding where it differs. Each cycle has its own list of steps, whose choice can change a carbon-bearing precursor's growth hundreds of times, and decide whether there is any. A full layer can jam, since a step's products need their whole size in it, which can give a false lack of growth. Growth can be very sensitive to those sizes: making one residue 7% smaller cut one cycle's a hundredfold, and giving fragments that differ only in H their own sizes, in place of one, moved some onsets by over 200 K, in several functionals alike. Growth counts as the film's where it's near its composition, the precursor doesn't go on depositing with its residues, and no one foreign solid stays favoured, with over one atom a nm² of its foreign elements on the face, through all the doses (in unlimited growth, the precursor's) of the last cycle, or of most of the last ones where they swing. One usually is after some dose, so a real film may be impure. Growth doesn't count as self-limited where a longer dose of the precursor, or of a co-reactant with Al or Zn, was found to raise the deposit steeply, to several layers. All four functionals put every checked deposition from a halide, a carbonyl or RuO4 too far uphill, by about half of its enthalpy's mean size, so a lack of growth, or etching, may be false even where they agree. This model missed our pass mark against published processes (70% of each outcome right, and temperatures within 50 K, better than guessing their median and 75% in order). So did an earlier version, whose cases guided its changes. It ran at its own doses, on flat faces, and is fitted to no case, but wasn't built blind to any. Growth counted, self-limited or not, at any temperature that the paper tried, unless one foreign solid stayed favoured. The figures are rev-vdW-DF2's. Its new cases are too few for a pass. Of 6 processes that grew the metal, it grew it in 3, but all of those are just old cases with one more dose. In 6 that grew an oxide or a nitride, it grew no metal, but nothing else either. For 7 precursors, its temperatures of decomposition were a mean 219 K from the published ones (42% of the absolute temperature; +162 K with its sign), or 120 K (23%; +40 K) if their carbon can become graphite, against 85 K for guessing their median. Many of the published ones are only upper bounds, and one is disputed. On the old cases, which are no test of the changes, it grew the metal in 19 of the 24 that did (RPBE in 4, and rev-vdW-DF2 in 2 if every adsorbate crowds every other), and wrongly in 3 of the 11 that didn't. It was off by 78 K (16%; +58 K) in 18 lowest reported temperatures of growth, against 47 K for guessing, and by 267 K (50%; +255 K) in 8 of decomposition, or 126 K (24%; +37 K) with graphite, against 86 K. Temperatures outside 50 to 650 °C count as those ends, and without graphite 9 of the 15 precursors didn't decompose below 650 °C. Most of the processes that grew the metal burn the ligands of Ru, Rh or Ir, and none confirms the model's growth from a chloride, or of a silicide or an aluminide. The model also missed our pass mark on published processes for Co, Cu, Ni, Pt, W and four nitrides, with no silicide or aluminide among them. They were listed beforehand, but the model was then changed after runs on closely related cycles, and a few weren't calculated. In rev-vdW-DF2 it grew the metal in 13 of 15 that did (7 if every adsorbate crowds every other, and 4 in RPBE), though two of those were only a Cu precursor's own decomposition. The count stayed at 13 until more of nitrogen's steps were added, which made it 14, but that came after these results had been seen, so the gain is no test. It grew the metal in just 2 of 12 more that had been set aside as poorer tests. It grew a conducting nitride in 2 of 10 that did, and only from 450 °C. Of 28 that gave an oxide, another nitride or nothing, it wrongly grew the conductor in 11 (4 with that crowding), and nothing in 14. With O₂ or O₃ as the only co-reactant, all 12 processes of Co, Cu, Ni and W really gave oxides, but it gave the metal in 7. It was off by a mean 122 K (23% of the absolute temperature; +89 K with its sign) in 11 lowest reported temperatures of growth, most of all on the nitrides, against 79 K for guessing their median. In 11 temperatures of decomposition, many only bounds and none on Cu or Ni, it was off by 264 K (51%; +264 K), or 135 K (26%; +84 K) with graphite, against 66 K. Those figures count as 650 °C the 2 that didn't grow below that, and the 7 that didn't decompose (1 with graphite)."], "members": [{"member": "CoSi(100)", "note": "With shared crowding, 423 K. Any metal from the precursor by itself grows at this compound face's rates, though it would soon cover the face, so such growth may be false. The precursor's carbon has no sink in the model's main runs, so any that stays shuts the face, and limits the growth by assumption. A lack of deposition by the precursor alone, or a window's upper end, is therefore no sign that it's stable. In the other limit, if its carbon can also become graphite with no barrier, which may be too easy, the precursor alone first goes on depositing at 200 °C in rev-vdW-DF2. Only bare C atoms and chains become graphite, so any other fragments can jam the face, and delay that by over 100 K.", "rev-vdW-DF2": 398.0, "r²SCAN+rVV10": 423.0, "optB88-vdW": 398.0, "RPBE": 398.0}, {"member": "CoSi₂(110)", "note": "None up to 923 K in RPBE. Perhaps lower in rev-vdW-DF2, r²SCAN+rVV10 and optB88-vdW. The precursor's carbon has no sink in the model's main runs, so any that stays shuts the face, and limits the growth by assumption. A lack of deposition by the precursor alone, or a window's upper end, is therefore no sign that it's stable. In the other limit, if its carbon can also become graphite with no barrier, which may be too easy, the precursor alone first goes on depositing at 475 °C in rev-vdW-DF2. Only bare C atoms and chains become graphite, so any other fragments can jam the face, and delay that by over 100 K.", "rev-vdW-DF2": 323.0, "r²SCAN+rVV10": 323.0, "optB88-vdW": 323.0}, {"member": "CoSi₂(111)", "note": "None up to 923 K in RPBE. Perhaps lower in rev-vdW-DF2, r²SCAN+rVV10 and optB88-vdW. Any metal from the precursor by itself grows at this compound face's rates, though it would soon cover the face, so such growth may be false. The precursor's carbon has no sink in the model's main runs, so any that stays shuts the face, and limits the growth by assumption. A lack of deposition by the precursor alone, or a window's upper end, is therefore no sign that it's stable. In the other limit, if its carbon can also become graphite with no barrier, which may be too easy, the precursor alone first goes on depositing at 250 °C in rev-vdW-DF2. Only bare C atoms and chains become graphite, so any other fragments can jam the face, and delay that by over 100 K.", "rev-vdW-DF2": 323.0, "r²SCAN+rVV10": 323.0, "optB88-vdW": 323.0}], "agreement": {"margin": 25.0, "all methods but RPBE": {"on_each_member's_sign": {"agree": 3, "disagree": 0}, "on_each_pair's_order": {"agree": 2, "disagree": 0, "too_close_to_tell": 1}}, "all methods": {"on_each_member's_sign": {"agree": 3, "disagree": 0}, "on_each_pair's_order": {"agree": 2, "disagree": 0, "too_close_to_tell": 1}}, "r²SCAN+rVV10 against rev-vdW-DF2": {"on_each_member's_sign": {"agree": 3, "disagree": 0}, "on_each_pair's_order": {"agree": 2, "disagree": 0, "too_close_to_tell": 1}, "mean_difference": 8.33, "mean_absolute_difference_as_percent_of_the_mean_size": 2.4, "mean_absolute_difference_in_changes_between_members_as_percent_of_their_mean_size": 33.3}, "optB88-vdW against rev-vdW-DF2": {"on_each_member's_sign": {"agree": 3, "disagree": 0}, "on_each_pair's_order": {"agree": 2, "disagree": 0, "too_close_to_tell": 1}, "mean_difference": 0.0, "mean_absolute_difference_as_percent_of_the_mean_size": 0.0, "mean_absolute_difference_in_changes_between_members_as_percent_of_their_mean_size": 0.0}}}, {"quantity": "the lowest temperature at which the precursor by itself goes on depositing if its carbon can also become graphite with no barrier, in K", "methods_and_checks": ["Our own mean-field simulations of thermal ALD on one face of the film, every 25 °C from 50 to 650 °C, with rate constants from plane-wave DFT: rev-vdW-DF2's structures and vibrations, and each functional's single points. Doses are 10 Pa of the precursor for 2 s and 100 Pa of each co-reactant for 10 s. optB88-vdW is close kin to rev-vdW-DF2, and RPBE has no dispersion, which can give a molecule a false barrier to landing. The model has only the film's own surface and buries free carbon only where a quantity says so, so it can miss the decomposition that ends a real window. It assumes that by-products never return, so that an uphill cycle can run, that a dose of Si or B limits itself, and that just one layer of a compound film can react in a cycle, and mixes freely. It also assumes that H and a co-reactant's own species don't crowd the precursor's, though in DFT's layers they do. Many windows rest on that, so a note gives rev-vdW-DF2's value with shared crowding where it differs. Each cycle has its own list of steps, whose choice can change a carbon-bearing precursor's growth hundreds of times, and decide whether there is any. A full layer can jam, since a step's products need their whole size in it, which can give a false lack of growth. Growth can be very sensitive to those sizes: making one residue 7% smaller cut one cycle's a hundredfold, and giving fragments that differ only in H their own sizes, in place of one, moved some onsets by over 200 K, in several functionals alike. Growth counts as the film's where it's near its composition, the precursor doesn't go on depositing with its residues, and no one foreign solid stays favoured, with over one atom a nm² of its foreign elements on the face, through all the doses (in unlimited growth, the precursor's) of the last cycle, or of most of the last ones where they swing. One usually is after some dose, so a real film may be impure. Growth doesn't count as self-limited where a longer dose of the precursor, or of a co-reactant with Al or Zn, was found to raise the deposit steeply, to several layers. All four functionals put every checked deposition from a halide, a carbonyl or RuO4 too far uphill, by about half of its enthalpy's mean size, so a lack of growth, or etching, may be false even where they agree. This model missed our pass mark against published processes (70% of each outcome right, and temperatures within 50 K, better than guessing their median and 75% in order). So did an earlier version, whose cases guided its changes. It ran at its own doses, on flat faces, and is fitted to no case, but wasn't built blind to any. Growth counted, self-limited or not, at any temperature that the paper tried, unless one foreign solid stayed favoured. The figures are rev-vdW-DF2's. Its new cases are too few for a pass. Of 6 processes that grew the metal, it grew it in 3, but all of those are just old cases with one more dose. In 6 that grew an oxide or a nitride, it grew no metal, but nothing else either. For 7 precursors, its temperatures of decomposition were a mean 219 K from the published ones (42% of the absolute temperature; +162 K with its sign), or 120 K (23%; +40 K) if their carbon can become graphite, against 85 K for guessing their median. Many of the published ones are only upper bounds, and one is disputed. On the old cases, which are no test of the changes, it grew the metal in 19 of the 24 that did (RPBE in 4, and rev-vdW-DF2 in 2 if every adsorbate crowds every other), and wrongly in 3 of the 11 that didn't. It was off by 78 K (16%; +58 K) in 18 lowest reported temperatures of growth, against 47 K for guessing, and by 267 K (50%; +255 K) in 8 of decomposition, or 126 K (24%; +37 K) with graphite, against 86 K. Temperatures outside 50 to 650 °C count as those ends, and without graphite 9 of the 15 precursors didn't decompose below 650 °C. Most of the processes that grew the metal burn the ligands of Ru, Rh or Ir, and none confirms the model's growth from a chloride, or of a silicide or an aluminide. The model also missed our pass mark on published processes for Co, Cu, Ni, Pt, W and four nitrides, with no silicide or aluminide among them. They were listed beforehand, but the model was then changed after runs on closely related cycles, and a few weren't calculated. In rev-vdW-DF2 it grew the metal in 13 of 15 that did (7 if every adsorbate crowds every other, and 4 in RPBE), though two of those were only a Cu precursor's own decomposition. The count stayed at 13 until more of nitrogen's steps were added, which made it 14, but that came after these results had been seen, so the gain is no test. It grew the metal in just 2 of 12 more that had been set aside as poorer tests. It grew a conducting nitride in 2 of 10 that did, and only from 450 °C. Of 28 that gave an oxide, another nitride or nothing, it wrongly grew the conductor in 11 (4 with that crowding), and nothing in 14. With O₂ or O₃ as the only co-reactant, all 12 processes of Co, Cu, Ni and W really gave oxides, but it gave the metal in 7. It was off by a mean 122 K (23% of the absolute temperature; +89 K with its sign) in 11 lowest reported temperatures of growth, most of all on the nitrides, against 79 K for guessing their median. In 11 temperatures of decomposition, many only bounds and none on Cu or Ni, it was off by 264 K (51%; +264 K), or 135 K (26%; +84 K) with graphite, against 66 K. Those figures count as 650 °C the 2 that didn't grow below that, and the 7 that didn't decompose (1 with graphite)."], "members": [{"member": "CoSi(100)", "note": "With shared crowding, 423 K. Any metal from the precursor by itself grows at this compound face's rates, though it would soon cover the face, so such growth may be false. The precursor's carbon has no sink in the model's main runs, so any that stays shuts the face, and limits the growth by assumption. A lack of deposition by the precursor alone, or a window's upper end, is therefore no sign that it's stable. In the other limit, if its carbon can also become graphite with no barrier, which may be too easy, the precursor alone first goes on depositing at 200 °C in rev-vdW-DF2. Only bare C atoms and chains become graphite, so any other fragments can jam the face, and delay that by over 100 K.", "rev-vdW-DF2": 473.0, "optB88-vdW": 473.0, "RPBE": 523.0}, {"member": "CoSi₂(110)", "note": "No temperature can be given in RPBE. With shared crowding, none. The precursor's carbon has no sink in the model's main runs, so any that stays shuts the face, and limits the growth by assumption. A lack of deposition by the precursor alone, or a window's upper end, is therefore no sign that it's stable. In the other limit, if its carbon can also become graphite with no barrier, which may be too easy, the precursor alone first goes on depositing at 475 °C in rev-vdW-DF2. Only bare C atoms and chains become graphite, so any other fragments can jam the face, and delay that by over 100 K.", "rev-vdW-DF2": 748.0, "r²SCAN+rVV10": 798.0, "optB88-vdW": 723.0}, {"member": "CoSi₂(111)", "note": "No temperature can be given in RPBE. With shared crowding, 548 K. Any metal from the precursor by itself grows at this compound face's rates, though it would soon cover the face, so such growth may be false. The precursor's carbon has no sink in the model's main runs, so any that stays shuts the face, and limits the growth by assumption. A lack of deposition by the precursor alone, or a window's upper end, is therefore no sign that it's stable. In the other limit, if its carbon can also become graphite with no barrier, which may be too easy, the precursor alone first goes on depositing at 250 °C in rev-vdW-DF2. Only bare C atoms and chains become graphite, so any other fragments can jam the face, and delay that by over 100 K.", "rev-vdW-DF2": 523.0, "optB88-vdW": 573.0}]}, {"quantity": "the width of the film's window of self-limited growth up to 400 °C, in K (25 for each temperature in it)", "methods_and_checks": ["Our own mean-field simulations of thermal ALD on one face of the film, every 25 °C from 50 to 650 °C, with rate constants from plane-wave DFT: rev-vdW-DF2's structures and vibrations, and each functional's single points. Doses are 10 Pa of the precursor for 2 s and 100 Pa of each co-reactant for 10 s. optB88-vdW is close kin to rev-vdW-DF2, and RPBE has no dispersion, which can give a molecule a false barrier to landing. The model has only the film's own surface and buries free carbon only where a quantity says so, so it can miss the decomposition that ends a real window. It assumes that by-products never return, so that an uphill cycle can run, that a dose of Si or B limits itself, and that just one layer of a compound film can react in a cycle, and mixes freely. It also assumes that H and a co-reactant's own species don't crowd the precursor's, though in DFT's layers they do. Many windows rest on that, so a note gives rev-vdW-DF2's value with shared crowding where it differs. Each cycle has its own list of steps, whose choice can change a carbon-bearing precursor's growth hundreds of times, and decide whether there is any. A full layer can jam, since a step's products need their whole size in it, which can give a false lack of growth. Growth can be very sensitive to those sizes: making one residue 7% smaller cut one cycle's a hundredfold, and giving fragments that differ only in H their own sizes, in place of one, moved some onsets by over 200 K, in several functionals alike. Growth counts as the film's where it's near its composition, the precursor doesn't go on depositing with its residues, and no one foreign solid stays favoured, with over one atom a nm² of its foreign elements on the face, through all the doses (in unlimited growth, the precursor's) of the last cycle, or of most of the last ones where they swing. One usually is after some dose, so a real film may be impure. Growth doesn't count as self-limited where a longer dose of the precursor, or of a co-reactant with Al or Zn, was found to raise the deposit steeply, to several layers. All four functionals put every checked deposition from a halide, a carbonyl or RuO4 too far uphill, by about half of its enthalpy's mean size, so a lack of growth, or etching, may be false even where they agree. This model missed our pass mark against published processes (70% of each outcome right, and temperatures within 50 K, better than guessing their median and 75% in order). So did an earlier version, whose cases guided its changes. It ran at its own doses, on flat faces, and is fitted to no case, but wasn't built blind to any. Growth counted, self-limited or not, at any temperature that the paper tried, unless one foreign solid stayed favoured. The figures are rev-vdW-DF2's. Its new cases are too few for a pass. Of 6 processes that grew the metal, it grew it in 3, but all of those are just old cases with one more dose. In 6 that grew an oxide or a nitride, it grew no metal, but nothing else either. For 7 precursors, its temperatures of decomposition were a mean 219 K from the published ones (42% of the absolute temperature; +162 K with its sign), or 120 K (23%; +40 K) if their carbon can become graphite, against 85 K for guessing their median. Many of the published ones are only upper bounds, and one is disputed. On the old cases, which are no test of the changes, it grew the metal in 19 of the 24 that did (RPBE in 4, and rev-vdW-DF2 in 2 if every adsorbate crowds every other), and wrongly in 3 of the 11 that didn't. It was off by 78 K (16%; +58 K) in 18 lowest reported temperatures of growth, against 47 K for guessing, and by 267 K (50%; +255 K) in 8 of decomposition, or 126 K (24%; +37 K) with graphite, against 86 K. Temperatures outside 50 to 650 °C count as those ends, and without graphite 9 of the 15 precursors didn't decompose below 650 °C. Most of the processes that grew the metal burn the ligands of Ru, Rh or Ir, and none confirms the model's growth from a chloride, or of a silicide or an aluminide. The model also missed our pass mark on published processes for Co, Cu, Ni, Pt, W and four nitrides, with no silicide or aluminide among them. They were listed beforehand, but the model was then changed after runs on closely related cycles, and a few weren't calculated. In rev-vdW-DF2 it grew the metal in 13 of 15 that did (7 if every adsorbate crowds every other, and 4 in RPBE), though two of those were only a Cu precursor's own decomposition. The count stayed at 13 until more of nitrogen's steps were added, which made it 14, but that came after these results had been seen, so the gain is no test. It grew the metal in just 2 of 12 more that had been set aside as poorer tests. It grew a conducting nitride in 2 of 10 that did, and only from 450 °C. Of 28 that gave an oxide, another nitride or nothing, it wrongly grew the conductor in 11 (4 with that crowding), and nothing in 14. With O₂ or O₃ as the only co-reactant, all 12 processes of Co, Cu, Ni and W really gave oxides, but it gave the metal in 7. It was off by a mean 122 K (23% of the absolute temperature; +89 K with its sign) in 11 lowest reported temperatures of growth, most of all on the nitrides, against 79 K for guessing their median. In 11 temperatures of decomposition, many only bounds and none on Cu or Ni, it was off by 264 K (51%; +264 K), or 135 K (26%; +84 K) with graphite, against 66 K. Those figures count as 650 °C the 2 that didn't grow below that, and the 7 that didn't decompose (1 with graphite)."], "members": [{"member": "CoSi(100)", "note": "At 375 °C in r²SCAN+rVV10; 275 °C in RPBE the deposit's ratio of Si to Co is over an eighth off 1, so some or all of it is another silicide or the metal, though it counts as CoSi. Any metal from the precursor by itself grows at this compound face's rates, though it would soon cover the face, so such growth may be false. The precursor's carbon has no sink in the model's main runs, so any that stays shuts the face, and limits the growth by assumption. A lack of deposition by the precursor alone, or a window's upper end, is therefore no sign that it's stable. In the other limit, if its carbon can also become graphite with no barrier, which may be too easy, the precursor alone first goes on depositing at 200 °C in rev-vdW-DF2. Only bare C atoms and chains become graphite, so any other fragments can jam the face, and delay that by over 100 K. Growth counts as self-limited at 375 to 425 °C in RPBE, though it's unlimited at a lower temperature. Only thresholds tell the two apart, so it may still rise in step with the dose.", "rev-vdW-DF2": 0.0, "r²SCAN+rVV10": 50.0, "optB88-vdW": 0.0, "RPBE": 50.0}, {"member": "CoSi₂(110)", "note": "The precursor's carbon has no sink in the model's main runs, so any that stays shuts the face, and limits the growth by assumption. A lack of deposition by the precursor alone, or a window's upper end, is therefore no sign that it's stable. In the other limit, if its carbon can also become graphite with no barrier, which may be too easy, the precursor alone first goes on depositing at 475 °C in rev-vdW-DF2. Only bare C atoms and chains become graphite, so any other fragments can jam the face, and delay that by over 100 K.", "rev-vdW-DF2": 0.0, "r²SCAN+rVV10": 0.0, "optB88-vdW": 0.0, "RPBE": 0.0}, {"member": "CoSi₂(111)", "note": "Any metal from the precursor by itself grows at this compound face's rates, though it would soon cover the face, so such growth may be false. The precursor's carbon has no sink in the model's main runs, so any that stays shuts the face, and limits the growth by assumption. A lack of deposition by the precursor alone, or a window's upper end, is therefore no sign that it's stable. In the other limit, if its carbon can also become graphite with no barrier, which may be too easy, the precursor alone first goes on depositing at 250 °C in rev-vdW-DF2. Only bare C atoms and chains become graphite, so any other fragments can jam the face, and delay that by over 100 K.", "rev-vdW-DF2": 0.0, "r²SCAN+rVV10": 0.0, "optB88-vdW": 0.0, "RPBE": 0.0}], "agreement": {"margin": 25.0, "all methods but RPBE": {"on_each_member's_sign": {"agree": 0, "disagree": 0, "too_close_to_tell": 3}, "on_each_pair's_order": {"agree": 0, "disagree": 0, "too_close_to_tell": 3}}, "all methods": {"on_each_member's_sign": {"agree": 0, "disagree": 0, "too_close_to_tell": 3}, "on_each_pair's_order": {"agree": 0, "disagree": 0, "too_close_to_tell": 3}}, "r²SCAN+rVV10 against rev-vdW-DF2": {"on_each_member's_sign": {"agree": 0, "disagree": 0, "too_close_to_tell": 3}, "on_each_pair's_order": {"agree": 0, "disagree": 0, "too_close_to_tell": 3}, "mean_difference": 16.7, "mean_absolute_difference_as_percent_of_the_mean_size": null, "mean_absolute_difference_in_changes_between_members_as_percent_of_their_mean_size": null}, "optB88-vdW against rev-vdW-DF2": {"on_each_member's_sign": {"agree": 0, "disagree": 0, "too_close_to_tell": 3}, "on_each_pair's_order": {"agree": 0, "disagree": 0, "too_close_to_tell": 3}, "mean_difference": 0.0, "mean_absolute_difference_as_percent_of_the_mean_size": null, "mean_absolute_difference_in_changes_between_members_as_percent_of_their_mean_size": null}, "RPBE against rev-vdW-DF2": {"on_each_member's_sign": {"agree": 0, "disagree": 0, "too_close_to_tell": 3}, "on_each_pair's_order": {"agree": 0, "disagree": 0, "too_close_to_tell": 3}, "mean_difference": 16.7, "mean_absolute_difference_as_percent_of_the_mean_size": null, "mean_absolute_difference_in_changes_between_members_as_percent_of_their_mean_size": null}}}]}